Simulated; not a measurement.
{"property": "binding of a point defect to a dislocation", "host": "Ru", "host_structure": "hcp", "dislocation": "prismatic ⟨a⟩ edge dislocation", "burgers_vector": "1/3⟨11-20⟩, 2.69 Å long", "line": "[0001]", "glide_plane": "{1-100}", "defect": "Sn in place of Ru", "series": ["Substitutes for Ru, and its vacancy, at the prismatic ⟨a⟩ edge dislocation in Ru, by defect", "Sn in place of Ru at the dislocations of Ru, by dislocation", "Substitutional Sn at the prismatic ⟨a⟩ edge dislocation in hcp elements, by host"], "definition": "The defect's energy in the perfect crystal less that at its best place found at the core, each over the same cell without it, so that a positive value means attraction. The defect is defined by the atoms added and removed, and may take any shape.", "cell": "A periodic cell of 648 atoms, 8.5 Å long along the line, has two straight dislocations of opposite sign. Each lies 21 Å from the nearest other, and the cell was strained to cancel its mean normal stresses across the line, which leaves shear stresses of up to 0.3 GPa. Like dislocations repeat every 37 Å on a glide plane, which makes a split or spread core narrower than a lone one. One dislocation takes the defect.", "method": "Plane-wave PAW DFT in our DFT code, at 0 K, with no vibrations or spin–orbit coupling. Every run has a cutoff of 330 eV (the middle of its fade, and below the program's default for many elements), with our DFT code's larger frozen core for Ru, and Gaussian smearing of 0.25 eV. PBEsol relaxed the structures, at its own lattice. The values in r²SCAN and RPBE are single points on those, scaled to each one's own volume. Each supercell's energy follows our DFT code's search for lower electronic states, magnetic ones included. The reference is a perfect supercell of 256 atoms with the same length along the line. Forces are under 0.02 eV/Å, with the atoms over 11 Å across the line from the defect held, on a 1×1×2 k-mesh that is shifted by a quarter step. Half-shifted meshes of 2×2×7 and 3×3×7 in the two cells, run from the same moments with no new search, change PBEsol's binding by +0.02 eV, which is added to each method's value. They also decide between places within 0.08 eV.", "search": "At the core the learned potential PET-MAD made 47 relaxations, from unlike sites and from random leaps. DFT relaxed 5 structures: the lowest of those and some sites picked for their strain or bonding. The perfect crystal was searched likewise, with 1 in DFT.", "known_errors": "This kind of calculation narrowly missed its check against measurements. r²SCAN gave 9 of 13 bindings within a factor of 1.5 (median error 18%), while H in Al, N in Fe, O in Ta and Ag in Al were 36 to 70% too weak. Differences between like cases had 13 of 16 signs right, but a median error of 53%, where 50% was allowed. That covers only the hosts Al, Fe, Ni, Cu, Ag, Ta and W. In a test with embedded-atom potentials, this cell bound a vacancy 27% more strongly in Mg and 57% more strongly in Zr than a cell over twice as wide. In 5 DFT repeats, a line at least half as long again changed the binding by 0.015 eV (3%) on average. In 11 random cases, a search twice as wide and from another seed changed none by over 0.03 eV (3%). On nine bindings in Al, Cu, Mo and W, eight of them in smaller cells, r²SCAN in VASP differed by 0.012 eV (2%) on average, and by at most 0.035 eV (9%). On 27 in Al, Nb and Ta it differed by 0.029 eV (4%) on average, and most for Fe, whose moments differed too: by 0.12 eV (14%) in Ta, and by 0.23 eV in Nb, where our DFT code found no binding. In 58 tests of r²SCAN, PBEsol and RPBE on small cells, these settings gave forces within 0.5% of those at 600 eV with the default cores.", "binding_energy_eV": {"PBEsol": 1.99, "r²SCAN": 1.96, "RPBE": 1.87}, "agreement": "All find attraction. They span 0.12 eV, or 6% of their mean size.", "by_place": {"about": "PBEsol's binding at each unlike place that it relaxed, on the relaxations' mesh, plus the finer meshes' change of the best place's binding. So the other rows can be 0.1 eV off.", "columns": ["x from the core's middle (Å)", "y", "the clean site's volume (% over the crystal's)", "nearest atoms", "binding (eV)"], "rows": [[-1.0, 1.3, 21.2, "11 Ru at 2.65–3.07 Å", 1.99], [2.0, 1.3, 13.3, "12 Ru at 2.65–3.26 Å", 1.64], [0.5, 2.0, 11.1, "9 Ru at 2.54–2.95 Å", 1.63], [16.1, 0.2, 0.0, "12 Ru at 2.70–2.76 Å", 0.01, "between the dislocations"], [0.5, -3.7, -5.0, "12 Ru at 2.61–2.74 Å", -0.45]]}, "structures_in_PBEsol": {"about": "Of the main states. Atoms are given in Å from the guest, with z along the line, and at the core y normal to {1-100}. The crystal's nearest neighbours are 2.66 Å apart. A Löwdin charge depends on its basis, and suits only a comparison of the two places.", "clean_core": {"atoms_unlike_the_crystal's_by_common_neighbour_analysis_in_4.25_ang_of_line": {"bcc": 1, "other": 9}}, "at_the_core": {"ang_from_the_core's_middle": 1.6, "side": "away from the extra half-plane (stretched)", "clean_site's_Voronoi_volume_percent_over_the_crystal's": 21.2, "nearest_atoms": "11 Ru at 2.65–3.07 Å", "ang_off_its_site": 0.21, "host_atoms_that_moved_over_0.3_bonds": 0, "Lowdin_charge_e": -0.29, "moment_added_to_the_cell_muB": 0.0, "atoms": ["Sn 0.00 0.00 0.00", "Ru 0.11 -2.65 0.00", "Ru -1.64 2.14 0.00", "Ru 1.74 2.08 0.00", "Ru -1.81 0.62 -2.16", "Ru -1.81 0.62 2.16", "Ru 1.89 0.56 -2.16", "Ru 1.89 0.57 2.16", "Ru -1.11 -1.76 -2.18", "Ru -1.11 -1.76 2.18", "Ru 1.33 -1.72 -2.16", "Ru 1.33 -1.72 2.16", "Ru -3.32 -0.12 0.00", "Ru 0.06 2.67 -2.13", "Ru 0.06 2.67 2.13", "Ru 3.48 -0.16 0.00", "Ru -2.41 -2.56 0.00", "Ru 2.61 -2.59 0.00"]}, "in_the_perfect_crystal": {"nearest_atoms": "12 Ru at 2.70–2.76 Å", "ang_off_its_site": 0.0, "host_atoms_that_moved_over_0.3_bonds": 0, "Lowdin_charge_e": -0.26, "moment_added_to_the_cell_muB": 0.0, "atoms": ["Sn 0.00 0.00 0.00", "Ru -1.38 -0.79 -2.18", "Ru -1.38 -0.79 2.19", "Ru 1.38 -0.79 2.19", "Ru 0.00 1.59 2.19", "Ru 0.00 1.59 -2.19", "Ru 1.38 -0.79 -2.19", "Ru 2.75 0.01 0.00", "Ru 1.38 2.38 0.00", "Ru 1.37 -2.39 0.00", "Ru -1.39 2.38 0.00", "Ru -2.76 0.01 0.00", "Ru -1.37 -2.39 0.00", "Ru 0.00 -3.11 2.13", "Ru -2.69 1.56 -2.13", "Ru 0.00 -3.11 -2.13", "Ru -2.69 1.56 2.13", "Ru 2.70 1.56 -2.13", "Ru 2.70 1.56 2.13"]}}, "run_times": ["PBEsol relaxation of the host alone in the dipole's cell, with a search for lower electronic states, in our DFT code (648 atoms): 195 s on one H200.", "a search of a defect's sites and shapes, with the learned potential PET-MAD, 2 runs (256 to 648 atoms): 73 to 150 s each on 16 vCPUs (Intel Xeon).", "PBEsol relaxation of the defect in the dipole's cell, with a search for lower electronic states, in our DFT code, 5 runs (648 atoms): 140 to 158 s each on one H200.", "PBEsol single point of the host alone in the dipole's cell, on a finer mesh, in our DFT code (648 atoms): 81 s on one H200.", "PBEsol single point of the defect in the dipole's cell, on a finer mesh, in our DFT code (648 atoms): 78 s on one H200.", "r²SCAN single point of the defect in the dipole's cell, with a search for lower electronic states, in our DFT code (648 atoms): 287 s on one H100.", "r²SCAN single point of the host alone in the dipole's cell, with a search for lower electronic states, in our DFT code (648 atoms): 259 s on one H200.", "RPBE single point of the defect in the dipole's cell, with a search for lower electronic states, in our DFT code (648 atoms): 149 s on one H200.", "RPBE single point of the host alone in the dipole's cell, with a search for lower electronic states, in our DFT code (648 atoms): 136 s on one H200.", "PBEsol relaxation of the host alone in the perfect supercell, with a search for lower electronic states, in our DFT code (256 atoms): 602 s on 16 vCPUs (AMD EPYC).", "PBEsol relaxation of the defect in the perfect supercell, with a search for lower electronic states, in our DFT code (256 atoms): 589 s on 16 vCPUs (AMD EPYC).", "PBEsol single point of the host alone in the perfect supercell, on a finer mesh, in our DFT code (256 atoms): 25 s on one H200.", "PBEsol single point of the defect in the perfect supercell, on a finer mesh, in our DFT code (256 atoms): 28 s on one H200.", "r²SCAN single point of the defect in the perfect supercell, with a search for lower electronic states, in our DFT code (256 atoms): 1,063 s on 16 vCPUs (AMD EPYC).", "r²SCAN single point of the host alone in the perfect supercell, with a search for lower electronic states, in our DFT code (256 atoms): 907 s on 16 vCPUs (AMD EPYC).", "RPBE single point of the defect in the perfect supercell, with a search for lower electronic states, in our DFT code (256 atoms): 600 s on 16 vCPUs (AMD EPYC).", "RPBE single point of the host alone in the perfect supercell, with a search for lower electronic states, in our DFT code (256 atoms): 582 s on 16 vCPUs (AMD EPYC)."]}